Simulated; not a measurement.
{"formula": "La6CoSn2S14", "space_group": "P3", "property": "Bader charges", "method": {"name": "r²SCAN, with Bader's analysis of the density", "program": "our DFT code", "known_error": "In our tests on over 100 crystals, our DFT code's and VASP's mean charges of an element differed by 0.01 e in the median, and by about 0.3 e at most, in perchlorates, where our DFT code's match a calculation with all the electrons."}, "notes": ["Sites are numbered by element in the order of the structure's list, and are given only where an element's atoms differ by 0.05 e or more.", "A Bader charge is not an oxidation state: in a salt it's usually smaller, and in an alloy it also counts how the atoms share the space.", "Our own script averages the atoms' charges, and gives any maximum of the density on a bond between two like atoms of a non-metal or metalloid to those atoms.", "The values leave out spin–orbit coupling.", "The remaining notes are on the crystal's structure and ground state.", "r²SCAN can choose the wrong magnetic order, or give one to a crystal that really has none."], "caution": "The crystal's structure or ground state is in some doubt; see the notes after the results.", "structure": {"cell": {"a": 10.321, "c": 6.061}, "sites": [["La", "3d", 0.1334, 0.3561, 0], ["La", "3d", 0.3547, 0.2197, 0.5015], ["Co", "1a", 0, 0, 0.7809], ["Sn", "1b", "1/3", "2/3", 0.4277], ["Sn", "1c", "2/3", "1/3", 0.9226], ["S", "1b", "1/3", "2/3", 0.8155], ["S", "1c", "2/3", "1/3", 0.3107], ["S", "3d", 0.0935, 0.2397, 0.5509], ["S", "3d", 0.0911, 0.5768, 0.2638], ["S", "3d", 0.2421, 0.1507, 0.0113], ["S", "3d", 0.5173, 0.091, 0.7582]], "relaxed_in": "r²SCAN", "starting_structure": "a guess, made by putting other elements into a known structure and scaling its cell"}, "values": {"mean_charges_e": {"La": 1.96, "Co": 0.97, "Sn": 1.6, "S": -1.14}, "charges_of_unlike_sites_e": {"S1": -1.08, "S2": -1.09, "S3": -1.21, "S4": -1.07, "S5": -1.23, "S6": -1.06}, "mean_basin_volumes_Å3": {"La": 20.8, "Co": 11.7, "Sn": 16.8, "S": 27.8}}, "ground_state": {"method": "r²SCAN", "program": "our DFT code", "energy_above_hull_meV_per_atom": 11, "magnetic_order": "ferromagnetic", "kind_of_order_is_decided_in_this_method": false}, "notes_on_the_results": {"notes": ["The remaining notes are on the crystal's structure and ground state.", "The magnetic order is undecided, since the lowest states are too close to rank with confidence.", "Without a U, the gap in r²SCAN of a compound with moments on an open d shell can be several times too narrow."]}, "run_times": {"this_property": ["Our DFT code, r²SCAN single point with Bader charges (23 atoms, 72 k-points, spin-polarised): 77 s on 16 vCPUs (Intel Xeon)."]}}